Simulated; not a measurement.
{"formula": "Mo2N", "space_group": "P6_3/mmc", "property": "orbital make-up of the electronic states", "method": {"name": "r²SCAN, with Löwdin's projections of the states", "program": "our DFT code", "known_error": "In our tests on 61 crystals, our DFT code and VASP agreed within 0.05 eV on a centre and 1 point on a share nine times in ten, but another choice of orbitals often changes a share by 10 to 60% of itself, and typically moves a centre by 0.1 eV, or by 0.3 for an early metal's d and 0.7 for a metal's p."}, "notes": ["Our DFT code projects the states on free atoms' orbitals, made orthogonal by Löwdin's method, and our own script averages over energy, so counts and shares are approximate.", "A shell's centre is the mean energy of the middle 80% of its filled states, over all its element's atoms, and its marks are the means around their 10% and 90% points. Its count includes its share of the bonds, so a formally empty shell has one too.", "What a shell has below the lowest energy that is counted, as in the 2s bands of N, O and F, is left out, so its count can be short.", "Energies are from the Fermi level, and states are counted down to −12 eV. A shell may have gaps between its marks, so its centre is a mean and needn't be a level. Weight in a distant band can pull a mark far out, and the centre too.", "Densities of states are of both spins, and are converged to about 5%, except beside narrow peaks and in dips. Those at the Fermi level are averaged over about 0.1 eV, so beside a steep edge they take in its tail.", "The rest of the states lies in shells that aren't named, such as most elements' outer s, or in no orbital, as between the atoms. Most metals' empty p shells aren't projected on, so their neighbours' counts and shares take in part of that weight."], "values": {"filled_shells": {"Mo 4d": {"electrons_per_atom": 4.8, "centre_eV": -2.87, "lower_mark_eV": -6.5, "upper_mark_eV": -0.5}, "N 2p": {"electrons_per_atom": 4.0, "centre_eV": -5.69, "lower_mark_eV": -7.4, "upper_mark_eV": -2.3}}, "states_at_the_fermi_level_per_eV_per_atom": 0.8, "mean_states_per_eV_per_atom_in_ranges_from_the_fermi_level": {"−1.5 to 0 eV": 0.61, "−0.3 to 0 eV": 0.69, "0 to 0.3 eV": 0.7, "0 to 1.5 eV": 0.46}, "shares_at_the_fermi_level_percent": {"Mo 4d": 92, "N 2p": 4, "the rest": 4}, "states_at_the_fermi_level_per_eV_per_atom_of_its_element": {"Mo 4d": 1.11, "N 2p": 0.1}}, "structure": {"cell": {"a": 2.856, "c": 10.208}, "sites": [["Mo", "4f", "1/3", "2/3", 0.6128], ["N", "2c", "1/3", "2/3", 0.25]], "relaxed_in": "r²SCAN", "starting_structure": "a guess, made by putting other elements into another crystal's structure, and relaxing or resizing it with learned potentials"}, "ground_state": {"method": "r²SCAN", "program": "our DFT code", "energy_above_hull_meV_per_atom": 19, "magnetic_order": "none"}, "notes_on_the_results": {"notes": ["Within 1.5 eV of the Fermi level the density of states, per eV and atom and averaged over about 0.1 eV, is highest (0.80) at the Fermi level. Within 1.5 eV of the Fermi level it is lowest (0.37) at +1.05 eV."]}, "run_times": {"this_property": ["Our DFT code, r²SCAN single point with density of states (6 atoms, 784 k-points, 4,732-point k-mesh for the density of states): 11 s on 4 vCPUs (AMD EPYC)."]}}